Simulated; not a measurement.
{"formula": "Ba2Cu2PuS5", "space_group": "C2/m", "property": "effective masses", "method": {"name": "r²SCAN without spin–orbit coupling or phonons, as the bare bands' conductivity masses, averaged over each edge's carriers at 300 K", "program": "The DFT code and BoltzTraP2 26.3.1", "known_error": "We have no test on magnets or on bands as narrow as its electrons', whose masses depend strongly on the functional, and whose real carriers often hop as small polarons."}, "notes": ["A carrier's mass is the harmonic mean over directions.", "The distance to the next band is the least at one k-point, among the states within 0.1 eV of the edge.", "The moments are held in their order, which a real crystal may have lost at 300 K. Another order, even of nearly the same energy, can halve or double a heavy mass.", "Values are capped at 50 mₑ. A heavier mass is only rough, and the interpolation's noise can make it far too light.", "In reality an actinide's 5f bands are much changed by spin–orbit coupling and by correlation, which are left out, so the figures for any edge that is made of them are only a rough guide.", "The remaining notes are on the crystal's structure and ground state.", "A partly filled 5f shell has several states in r²SCAN, and a calculation can end in one that is up to 0.1 eV per atom above the lowest, with another gap and another ranking of the magnetic orders.", "r²SCAN puts the filled 5f levels of plutonium too high and the empty ones too low, so the real gap may be much wider than r²SCAN's.", "r²SCAN can choose the wrong magnetic order, or give one to a crystal that really has none."], "caution": "Some of these results are doubtful; see the notes after them.", "structure": {"cell": {"a": 13.699, "b": 4.055, "c": 9.322, "beta": 115.87}, "sites": [["Ba", "4i", 0.1776, 0, 0.6987], ["Cu", "4i", 0.4488, 0, 0.7052], ["Pu", "2a", 0, 0, 0], ["S", "2d", 0, 0.5, 0.5], ["S", "4i", 0.1438, 0, 0.308], ["S", "4i", 0.3883, 0, 0.0656]], "relaxed_in": "r²SCAN", "starting_structure": "a guess, made by putting other elements into another crystal's structure, and relaxing or resizing it with learned potentials"}, "values": {"electron_mass_mₑ": 19, "electron_masses_by_direction_mₑ": {"along b": 7.0, "at 8° from c": "over 50", "at 8° from the normal to the bc plane": "over 50"}, "electron_density_of_states_mass_mₑ": 15, "effective_density_of_conduction_states_at_300_K_per_cm3": 1.4e+21, "distance_to_the_next_conduction_band_of_its_spin_eV": 0.0, "hole_mass_mₑ": 1.5, "hole_masses_by_direction_mₑ": {"along b": 0.75, "along a": 1.9, "normal to the ab plane": 4.6}, "hole_density_of_states_mass_mₑ": 1.9, "effective_density_of_valence_states_at_300_K_per_cm3": 6.6e+19, "distance_to_the_next_valence_band_of_its_spin_eV": 0.01}, "ground_state": {"method": "r²SCAN", "program": "dft", "energy_above_hull_meV_per_atom": 0, "magnetic_order": "antiferromagnetic"}, "notes_on_the_results": {"notes": ["Electrons: 7.02 mₑ along b, 73 at 8° from c and 360 at 8° from the normal to the bc plane, with a harmonic mean of 18.9. Their density-of-states mass, with all bands and valleys, is 14.8 mₑ. At the edge's own wavevector, the next band of its spin lies 0.04 eV higher. Among the states within 0.1 eV of the edge, that vertical distance falls to zero.", "The gap of these bands, 0.23 eV, is well under HSE06's, 0.77, so their edges may be other states than the real ones, or have other shapes.", "The magnetic cell is twice as large as the crystal's primitive cell. That folds the bands, so the next band can be the same one, brought from another wavevector.", "The remaining notes are on the crystal's structure and ground state.", "The ground state's moments on plutonium are the spins alone, without the orbital moments that spin–orbit coupling brings. The real moments on plutonium, and their order, may be quite different, or they may vanish."]}, "run_times": {"this_property": ["r²SCAN single point with band energies, 6 runs (20 atoms, 90 k-points, spin-polarised): from 2.2 min (bands at 1 k-point) to 6.7 min (bands at 320 k-points) on 16 vCPUs (Intel Xeon), summing to 27 min.", "BoltzTraP2, band interpolation and Boltzmann transport (20 atoms, 16 bands, 432 irreducible k-points): 10 s on 4 vCPUs (AMD EPYC).", "Together these used 7.2 vCPU-hours."]}}